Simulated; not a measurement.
{"reaction": "HfI4 + cyclo[NHSiH2NHSiH2] → Hf(cyclo[NSiH2NHSiH2])I3 + HI", "site": "cyclo[NHSiH2NHSiH2] stands for a silazane ring of two Si. The surface is silicon nitride.", "what": "Exchange. It breaks Hf–I and H–N, and makes Hf–N and H–I.", "about": "In area-selective deposition, unwanted growth often starts at a few sites or flaws of the surface that should stay bare. This is one first reaction at such a site, of a precursor, a fragment of one, an inhibitor, a co-reactant or a by-product. The second reactant is a small molecule that stands for one site of a surface, and its other groups only cap the bonds that would go on into the solid. It's free in the gas, so it lacks the solid's stiffness, crowding and neighbouring sites, and a cap that bends round and binds can set a value or a trend. Each molecule is taken as a monomer, though some dimerise, as many of Al's do. The entropies and rates are those of two free molecules, so they don't give a chance of sticking to a surface. The reaction was listed by rule, so the same pair may react faster in another way, and its molecules may never have been made. A complex may be held by a cap, and needn't be the lowest. Formulas show which atoms were joined at the start, and no multiple bonds.", "method": {"program": "PySCF 2.15.1, in Gaussian basis sets with density fitting. Elements beyond Kr have scalar-relativistic core potentials, and lighter ones no relativity.", "search": "The learned potential OrbMol-v2 searched each molecule's shapes, conformers and spins. It sought the path from random guesses with the bonds half made, and by drawing the free molecules together, and followed each saddle down on both sides. Isomers of one complex are taken to interconvert freely.", "structures": "The lowest few forms of each molecule and the lowest path's saddles were relaxed in ωB97X-D3(BJ), in def2-TZVP with def2-SVP on C and H. So were that path's intermediates, and the reactants' complex and the deepest one where the potential binds them by over 34 kJ/mol, in one whole spin. That functional also gave the harmonic vibrations (by finite differences), the dipoles, the Mayer bond orders and the Hirshfeld charges, whose free atoms are spherical, spin-restricted Hartree–Fock ones.", "energies": "Single points on those structures in def2-TZVPD, with no counterpoise correction. ωB97M-V is the main method, and each molecule has the spin that is lowest in it. Open shells are unrestricted, and so is a singlet saddle, pair's complex or molecule with a partly filled d shell, where ωB97X-D3(BJ) finds that lower. Those states were tested for stability only in that functional, from which the others start. The d⁰ molecules of Cr, Ru and Os were tested too, unless a doubt says otherwise, but are taken as open shells only where all four functionals prefer that by 8 kJ/mol or more, since exact exchange favours it. Other singlet molecules are restricted and untested. r²SCAN has no exact exchange, and usually puts barriers too low. Spin–orbit coupling is left out, but for the levels of free O, OH and halogen atoms, which are from separate first-order PBE0 runs in our DFT code.", "CCSD(T)": "On restricted Hartree–Fock orbitals with a frozen core, in def2-TZVPP, plus MP2's change on going to def2-QZVPP. It isn't extrapolated to a complete basis. Transition metals' outer s and p shells, and the d shells of Ga to Br and In to I, are correlated in these valence bases with no counterpoise correction, which overbinds their saddles and complexes (by up to 26 kJ/mol, or 39%, in a few tests in MP2).", "thermal_terms": "Ideal gases at 1 bar, of rigid rotors with unscaled harmonic vibrations, each in one conformer. The entropy of modes under about 100 cm⁻¹ is damped by Grimme's formula. All the methods share these terms.", "rates": "Transition-state theory from the free reactants over each saddle, with Eckart's tunnelling. That is in series with their meeting, as hard spheres 5 Å across, and with the products' parting, by detailed balance with such a meeting (or for a single product, with its falling apart at kT/h). They're forward rates, in the limit of high pressure, with any complex in a steady state. An error of 10 kJ/mol changes one eightfold at 300 °C. The shared entropies' error can be tenfold too, and isn't in the spread."}, "known_errors": ["Against measurements on small molecules, ωB97M-V missed three of our five marks. Its reaction enthalpies are off by 7 kJ/mol on average (8%) in 27 cases with no transition metal, which passed, and by 20 (24%) in 14 with one, which missed. Its 16 rates of abstraction are off threefold on average, which passed. Its 12 other rates are off twentyfold, and their changes between like cases by 106%, which missed. The worst are its only two of transition metals: Ti(NMe2)4 with NH3 is ten million times too slow, for no known reason, and Fe(CO)4 with H2, which changes spin, 20,000 times too fast. Its 20 activation energies are off by 7 kJ/mol (42%), which missed. In that order CCSD(T), which lacks that Ti case, is off by 6%, 16%, elevenfold, eightfold and 21%. Four more cases have no calculated rate. Nearly all the rates are of silanes and germanes, and none is of Mo, W, Ru, Rh or Ir, nor of an exchange between centres, a silylation, an addition to an oxo or a transfer of O.", "In 47 random cases with a rate, most of them small, a separate search from other random starts gave one over ten times higher in 1 (2%), by 300,000 times, and over ten times lower in 2.", "DFT refines only the potential's lowest saddle for a stage, unless that fails. ", "No site's model was checked against a measurement on a surface. So a small difference between two sites may be chance."], "molecules": {"HfI4": {"spin": "singlet", "reacting_bonds": ["Hf–I 2.64 Å, order 1.26"], "charges_e": ["Hf +0.39"], "dipole_D": 0.0, "symmetry_number": 12}, "cyclo[NHSiH2NHSiH2]": {"spin": "singlet", "reacting_bonds": ["H–N 1.00 Å, order 0.96"], "dipole_D": 0.0, "symmetry_number": 4}, "Hf(cyclo[NSiH2NHSiH2])I3": {"spin": "singlet", "reacting_bonds": ["Hf–N 1.96 Å, order 1.21"], "charges_e": ["Hf +0.52"], "dipole_D": 3.25, "symmetry_number": 1}, "HI": {"spin": "singlet", "reacting_bonds": ["H–I 1.61 Å, order 0.99"], "dipole_D": 0.51, "symmetry_number": 1}}, "reaction_enthalpy_at_298_K_kJ_mol": {"ωB97M-V": 18.7, "PW6B95-D3(BJ)": 27.3, "PBE0-D3(BJ)": 26.5, "r²SCAN-D4": 26.0, "CCSD(T)": 20.9, "range": "8.6 kJ/mol, 36% of their mean size", "signs": "agree"}, "of_which_zero_point_kJ_mol": -12.1, "reaction_entropy_at_298_K_J_mol_K": 5.9, "ωB97M-V_reaction_free_energy_at_1_bar_kJ_mol": {"100 °C": 16.9, "200 °C": 16.7, "300 °C": 16.5, "400 °C": 16.3}, "paths": [{"whole_spin": "singlet", "tries": 128, "path": "The lowest found. A lower one may exist.", "stages": [{"imaginary_mode_cm-1": "272i", "enthalpy_over_the_free_reactants_at_298_K_kJ_mol": {"ωB97M-V": 37.7, "PW6B95-D3(BJ)": 36.5, "PBE0-D3(BJ)": 30.6, "r²SCAN-D4": 38.5, "range": "7.9 kJ/mol, 22% of their mean size", "signs": "agree"}, "of_which_zero_point_kJ_mol": -11.6, "entropy_at_298_K_J_mol_K": -161.6, "parting": ["Hf–I 3.21 Å, order 0.37", "H–N 1.70 Å, order 0.10"], "forming": ["Hf–N 2.02 Å, order 1.01", "H–I 1.69 Å, order 0.78"], "charge_on_the_first_reactants_atoms_e": 0.03, "structure_Å": "Hf 0.00 0.00 0.00; I -1.55 1.38 1.70; I -1.85 -0.76 -1.76; I 2.40 1.16 1.79; I 1.23 -2.35 0.38; N 1.42 2.17 -3.41; H 1.53 2.56 -4.33; Si 0.54 2.68 -2.02; H -0.93 2.78 -2.16; H 1.04 3.90 -1.34; N 1.08 1.20 -1.20; H 2.05 1.46 0.17; Si 1.97 0.72 -2.66; H 1.49 -0.55 -3.25; H 3.42 0.62 -2.40"}], "lowest_complexes_found": [{"what": "the reactants' complex", "enthalpy_over_the_free_reactants_at_298_K_kJ_mol": {"ωB97M-V": -91.4, "PW6B95-D3(BJ)": -92.2, "PBE0-D3(BJ)": -88.8, "r²SCAN-D4": -72.4, "range": "19.8 kJ/mol, 23% of their mean size", "signs": "agree"}, "entropy_at_298_K_J_mol_K": -168.9, "parting": ["Hf–I 2.70 Å, order 1.09", "H–N 1.02 Å, order 0.89"], "forming": ["Hf–N 2.31 Å, order 0.44", "H–I 3.18 Å, order 0.00"], "charge_on_the_first_reactants_atoms_e": -0.12}]}], "rates": {"°C": [100, 200, 300, 400], "log10_rate_constant_cm3_per_molecule_and_s": {"ωB97M-V": [-20.2, -19.1, -18.3, -17.7], "PW6B95-D3(BJ)": [-20.1, -18.9, -18.2, -17.6], "PBE0-D3(BJ)": [-19.2, -18.3, -17.6, -17.1], "r²SCAN-D4": [-20.4, -19.2, -18.3, -17.8], "range": [1.2, 0.9, 0.7, 0.7]}, "ωB97M-V_log10_chance_per_collision": [-10.6, -9.5, -8.8, -8.2], "ωB97M-V_limited_at_300_°C_by": "a saddle", "ωB97M-V_tunnelling_factor_at_the_highest_saddle": [1.1, 1.0, 1.0, 1.0]}, "doubts": ["Some of these results are doubtful; see the notes after them."], "notes_on_the_results": {"doubts": ["cyclo[NHSiH2NHSiH2] has an imaginary mode, of 164i cm⁻¹, which is counted as real. A lower structure may lie near."]}, "run_times": ["search over shapes, conformers and spins, with the learned potential OrbMol-v2, 4 runs (2 to 13 atoms): 7 to 31 s each on 4 vCPUs (AMD EPYC, Intel Xeon).", "ωB97X-D3(BJ) relaxations and vibrations, and single points in four functionals, in PySCF, 2 runs (5 to 10 atoms): 187 to 308 s each on 8 vCPUs (AMD EPYC).", "ωB97X-D3(BJ) relaxations and vibrations, and single points in four functionals, in PySCF (13 atoms): 1,451 s on 16 vCPUs (AMD EPYC).", "ωB97X-D3(BJ) relaxations and vibrations, and single points in four functionals, in PySCF (2 atoms): 11 s on 4 vCPUs (AMD EPYC).", "search for a reaction's path, with the learned potential OrbMol-v2, 2 runs (15 atoms): 322 to 419 s each on 16 vCPUs (AMD EPYC).", "ωB97X-D3(BJ) saddle search and vibrations, and single points in four functionals, in PySCF (15 atoms): 2,371 s on 16 vCPUs (AMD EPYC).", "ωB97X-D3(BJ) relaxation of a complex, its vibrations, and single points in four functionals, in PySCF (15 atoms): 2,358 s on 16 vCPUs (AMD EPYC).", "CCSD(T) in a triple-zeta basis, and MP2 in that and a quadruple-zeta one, in PySCF (5 atoms): 1,367 s on 16 vCPUs (AMD EPYC).", "CCSD(T) in a triple-zeta basis, and MP2 in that and a quadruple-zeta one, in PySCF (10 atoms): 264 s on 8 vCPUs (AMD EPYC).", "CCSD(T) in a triple-zeta basis, and MP2 in that and a quadruple-zeta one, in PySCF (13 atoms): 6,271 s on 32 vCPUs (AMD EPYC).", "CCSD(T) in a triple-zeta basis, and MP2 in that and a quadruple-zeta one, in PySCF (2 atoms): 5 s on 4 vCPUs (AMD EPYC)."]}